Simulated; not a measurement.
{"material": "Pa-3 PdAs₂(100) on I-42m Cu₂CdSiTe₄(001)", "family": "metals on semiconductors and insulators", "design": {"substrate": "Cu2CdSiTe4", "film": "PdAs2", "fit": 1}, "method": "One abrupt interface between two stoichiometric slabs in vacuum, at 0 K, with the film strained to the substrate. Indices are on the axes of each space group's standard setting. Each crystal was relaxed beforehand in r²SCAN+rVV10 in VASP. The learned potential PET-MAD ranked its faces and endings, and with D3 chose the arrangement, and but for magnetic metals and some other magnets set the film's thinning and inner displacements and each slab's far face, which DFT holds as they are. r²SCAN+rVV10 in our DFT code (PAW, 480 eV, dipole correction) relaxed up to 6 Å on each side of the interface, and the same atoms of each slab alone, for up to three pairs of endings. The values are those of the pair with the highest work of separation less the cost of its two cuts, which is the potential's less what the bare slabs gain in DFT. Band edges are those of the unstrained bulk crystals in HSE06, plus any spin–orbit shift from r²SCAN in VASP, lined up by the atoms' potentials in each slab's middle, and followed to the interface along any field there.", "check_against_measurements": {"summary": "The barriers were compared with published measurements on 249 pairs, whatever face was measured and with a pair's two barriers related by its measured gap, and were 0.45 eV off for electrons and 0.53 for holes (root mean square), with the largest misses on wide gaps. Their differences between two substrates under one metal beat predicting none, though for electrons only narrowly without the gaps of over 5 eV, but those between two metals on one substrate didn't: they were 0.44 eV off against 0.38, though 70% of those measured at 0.2 eV or more had the right sign. The works were compared with those of 62 pairs, mostly from liquid drops on ceramics or glass and then raised by 28% (the median by which the solid metals' calculated surface energies exceed their liquids' measured surface tensions), and were 0.76 J/m² too high on average, most of all on nitrides, SiC and diamond, and their differences were worse than predicting none (1.04 against 0.54 J/m²). The dipole is unchecked. Where two metals' barriers were calculated to differ by 0.65 eV or more, the measured difference was typically a third of that, so a ranking of metals is the calculation's, and may not hold in real contacts. The 25 electron barriers that were calculated at 0.6 eV or less, with 1.5 eV or more for holes, were 0.5 eV too low on average. About a fifth of the library was added after this comparison: most of its magnets, ordered alloys and semimetals, every crystal of over 24 atoms, and those with Pr, Nd or a noble gas. Eleven electron barriers with those metals, seven of them Cr's, were then 0.77 eV off, or 0.43 without Cr on BN, which was 2.2 eV too low. Three more were stopped unfinished.", "properties": {"electron barrier": {"bar": "missed, with an error in a change of substrate of 0.63 eV, against a bar of 0.40 and 1.31 for predicting no change", "least_change_taken_as_resolved": "0.65 eV"}, "hole barrier": {"bar": "missed, with an error in a change of substrate of 0.80 eV, against a bar of 0.40 and 1.71 for predicting no change", "least_change_taken_as_resolved": "0.8 eV"}}, "failed": {"a barrier's change between two metals on one substrate": "an error of 0.44 eV, against a bar of 0.40 and 0.38 for predicting no change", "work of separation": "an error in a change of 1.04 J/m², against a bar of 0.45 and 0.54 for predicting no change"}}, "warnings": ["Nothing tests how far the two crystals would react in time, or whether this interface could be grown. Other faces, endings or oxygen contents can give very different values."], "caution": "Some of these results are doubtful; see the notes after them.", "substrate": {"formula": "Cu2CdSiTe4", "space_group": "I-42m", "lattice_lengths_A": [6.119, 6.119, 11.788], "face": "(001)", "cells_in_the_ending": 1, "outer_planes_before_relaxing": "Cu, Te₂ at 1.4 Å, CdSi at 2.9 Å (the cut goes through a plane of Cu₂, and leaves it partly filled, with Cu)", "on_the_relaxed_bare_face": "each element's outermost atom lies at a depth of 0.0 Å for Cu, 0.0 Å for Te, 1.6 Å for Cd and 1.7 Å for Si", "hse06_gap_eV": 1.14, "r2scan_rvv10_gap_without_spin_orbit_coupling_eV": 0.75, "spin_orbit_coupling_included": true, "bare_ionisation_energy_eV": 4.86, "bare_electron_affinity_eV": 3.72}, "film": {"formula": "PdAs2", "space_group": "Pa-3", "lattice_lengths_A": [6.01, 6.01, 6.01], "face": "(100)", "cells_in_the_ending": 1, "outer_planes_before_relaxing": "As₂, Pd₂ at 0.7 Å, As₂ at 1.4 Å", "on_the_relaxed_bare_face": "each element's outermost atom lies at a depth of 0.0 Å for As and 0.6 Å for Pd", "note": "The lattice lengths are the unstrained crystal's, and the bare levels the strained film's.", "bare_work_function_eV": 4.99}, "fit": "1 cell of PdAs₂(100) on 1 of Cu₂CdSiTe₄(001), with [010] along [100], in 37.4 Å² and 56 atoms; the film is strained by +1.8% and +1.8% in the plane and −0.9% along its normal", "values": {"electron_barrier_eV": 0.81, "hole_barrier_eV": 0.33, "work_of_separation_J_per_m2": 0.79, "shortest_distance_across_A": 2.42, "interface_dipole_eV": 0.46}, "standard_errors": {}, "definitions": {"electron_barrier_eV": "The substrate's conduction edge less the Fermi level.", "hole_barrier_eV": "The Fermi level less the substrate's valence edge.", "work_of_separation_J_per_m2": "The energy to part the interface into two relaxed slabs, with the film still strained.", "shortest_distance_across_A": "The shortest distance between an atom of the substrate and one of the film.", "interface_dipole_eV": "How far joining raises the film's levels against the substrate's, from where a common vacuum level puts them."}, "search": ["the learned potential PET-MAD, with D3's dispersion, relaxed 32 placings, and has a work of separation of 0.91 J/m² for this one", "Cu₂CdSiTe₄ ends, before relaxing and in one cell of its face, in Cu, Te₂ at 1.4 Å, CdSi at 2.9 Å (the cut goes through a plane of Cu₂, and leaves it partly filled, with Cu)", "PdAs₂ ends, before relaxing and in one cell of its face, in As₂, Pd₂ at 0.7 Å, As₂ at 1.4 Å"], "other_endings": [], "bonding": "shortest distance across 2.42 Å (As–Cu, the film's atom first); contacts within 1.17 times their covalent radii and 0.7 Å of both atoms' shortest: As–Cu 5.3 per nm² at 2.42–2.49 Å, Pd–Cu 2.7 per nm² at 2.76 Å, Pd–Te 2.7 per nm² at 3.17 Å", "structure": {"cell_A": [[6.119, 0.0, 0.0], [0.0, 6.119, 0.0], [0.0, 0.0, 48.0]], "symbols": "Cu Te Te Cd Si Te Te Cu Cu Te Te Cd Si Te Te Cu Cu Te Te Cd Si Te Te Cu Cu Te Te Cd Si Te Te Cu As As Pd Pd As As As As Pd Pd As As As As Pd Pd As As As As Pd Pd As As", "substrate_atoms": 32, "positions_from_the_learned_potential_A": [[3.05, 0.03, 7.38], [1.2, 4.6, 7.38], [4.94, 1.54, 7.38], [3.05, 3.06, 8.92], [6.12, 0.0, 9.02], [4.69, 4.71, 10.58], [1.42, 1.41, 10.59], [6.12, 3.06, 11.94], [3.06, 6.12, 11.94], [4.46, 1.65, 13.29], [1.65, 4.46, 13.29], [6.12, 6.12, 14.88], [3.06, 3.06, 14.88], [1.65, 1.65, 16.48], [4.46, 4.46, 16.48], [3.06, 6.12, 17.83], [6.12, 3.06, 17.83], [1.4, 4.71, 19.19], [4.71, 1.4, 19.19], [3.06, 3.06, 20.78], [6.12, 6.12, 20.78], [4.71, 4.71, 22.37], [1.4, 1.4, 22.37], [6.12, 3.06, 23.72], [3.06, 6.12, 23.72], [4.51, 1.63, 25.09], [1.64, 4.46, 25.07], [0.02, 6.06, 26.77], [3.07, 3.04, 26.62], [1.78, 1.58, 28.25], [4.14, 4.67, 28.24], [6.11, 3.25, 28.85], [3.95, 4.79, 40.62], [2.49, 1.72, 40.62], [1.74, 3.95, 39.95], [4.7, 0.9, 39.96], [5.47, 3.24, 39.54], [0.97, 0.18, 39.54], [4.0, 0.04, 37.74], [2.43, 3.1, 37.74], [1.67, 0.76, 37.11], [4.77, 3.83, 37.11], [5.47, 1.5, 36.46], [0.96, 4.56, 36.45], [4.03, 4.55, 34.81], [2.41, 1.49, 34.81], [1.7, 3.83, 34.15], [4.74, 0.77, 34.15], [5.48, 3.11, 33.5], [0.96, 0.05, 33.5], [4.0, 0.05, 31.81], [2.4, 3.11, 31.82], [1.65, 0.77, 31.24], [4.78, 3.82, 31.25], [5.48, 1.52, 30.57], [0.96, 4.61, 30.57]], "relaxed_positions_A": [[3.05, 0.03, 7.38], [1.2, 4.6, 7.38], [4.94, 1.54, 7.38], [3.05, 3.06, 8.92], [6.12, 0.0, 9.02], [4.69, 4.71, 10.58], [1.42, 1.41, 10.59], [6.12, 3.06, 11.94], [3.06, 6.12, 11.94], [4.46, 1.65, 13.29], [1.65, 4.46, 13.29], [6.12, 6.12, 14.88], [3.06, 3.06, 14.88], [1.65, 1.65, 16.48], [4.46, 4.46, 16.48], [3.06, 6.12, 17.83], [6.12, 3.06, 17.83], [1.4, 4.71, 19.19], [4.71, 1.4, 19.19], [3.06, 3.06, 20.78], [6.12, 6.12, 20.78], [4.71, 4.71, 22.37], [1.4, 1.4, 22.37], [6.12, 3.06, 23.72], [3.06, 6.12, 23.72], [4.51, 1.63, 25.09], [1.63, 4.47, 25.05], [0.02, 6.06, 26.77], [3.06, 3.06, 26.61], [1.75, 1.63, 28.26], [4.13, 4.69, 28.24], [6.06, 3.25, 28.92], [3.95, 4.75, 40.65], [2.5, 1.68, 40.65], [1.74, 3.9, 39.97], [4.71, 0.85, 39.98], [5.48, 3.19, 39.56], [0.97, 0.13, 39.56], [4.01, -0.0, 37.77], [2.44, 3.06, 37.76], [1.67, 0.72, 37.13], [4.78, 3.78, 37.13], [5.48, 1.45, 36.48], [0.97, 4.51, 36.48], [4.03, 4.5, 34.83], [2.42, 1.43, 34.82], [1.72, 3.77, 34.17], [4.73, 0.71, 34.17], [5.48, 3.04, 33.53], [0.97, -0.02, 33.53], [4.02, 0.05, 31.84], [2.41, 3.12, 31.84], [1.67, 0.78, 31.31], [4.79, 3.84, 31.31], [5.52, 1.56, 30.67], [0.97, 4.64, 30.61]], "largest_force_eV_per_A": 0.025}, "notes_on_the_results": {"known_limit": "Against measurements of liquid metals on crystals with a gap, this method's works of separation did worse than predicting no change. They are those of ideal, clean faces, and can be many times the measured ones, above all on diamond, SiC and nitrides. Our DFT code often warns that a k-mesh, which is shifted off Γ, lacks the crystal's symmetry. For 107 bulk crystals with that warning, the HSE06 gaps were within 0.1 eV of VASP's. Its effect on the slabs is untested. ", "warnings": ["Cu₂CdSiTe₄'s bare levels, and so the dipole, are those of its partly filled plane, and may be far from a real surface's. So may the line-up, where the crystals hardly bond.", "Alone, the slab of Cu₂CdSiTe₄ has rearranged, moving an atom of Cu by 1.3 Å. Its bare levels are that slab's, and the work is measured against it."]}, "run_times": ["structure search with the learned potential PET-MAD and D3 (56 atoms): 135 s on 16 vCPUs (AMD EPYC).", "r²SCAN+rVV10 potentials and edges of a bulk crystal in our DFT code (8 atoms): 8 s on 16 vCPUs (AMD EPYC).", "HSE06 band edges of a bulk crystal in our DFT code (8 atoms): 15 s on 16 vCPUs (AMD EPYC).", "r²SCAN+rVV10 relaxation of a slab in our DFT code, 3 runs (24 to 56 atoms): 61 to 295 s each on 16 vCPUs (Intel Xeon).", "r²SCAN+rVV10 single point of a slab in our DFT code, 3 runs (24 to 56 atoms): 46 to 244 s each on 16 vCPUs (Intel Xeon)."]}